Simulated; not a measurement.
{"formula": "La3Ir2Ga9", "space_group": "Immm", "property": "orbital make-up of the electronic states", "method": {"name": "r²SCAN, with Löwdin's projections of the states", "program": "our DFT code", "known_error": "In our tests on 61 crystals, our DFT code and VASP agreed within 0.05 eV on a centre and 1 point on a share nine times in ten, but another choice of orbitals often changes a share by 10 to 60% of itself, and typically moves a centre by 0.1 eV, or by 0.3 for an early metal's d and 0.7 for a metal's p."}, "notes": ["Our DFT code projects the states on free atoms' orbitals, made orthogonal by Löwdin's method, and our own script averages over energy, so counts and shares are approximate.", "A shell's centre is the mean energy of the middle 80% of its filled states, over all its element's atoms, and its marks are the means around their 10% and 90% points. Its count includes its share of the bonds, so a formally empty shell has one too.", "Energies are from the Fermi level, and states are counted down to −12 eV, or −17 for La 5d, Ga 4s and Ga 4p. A shell may have gaps between its marks, so its centre is a mean and needn't be a level. Weight in a distant band can pull a mark far out, and the centre too.", "Densities of states are of both spins, and are converged to about 5%, except beside narrow peaks and in dips. Those at the Fermi level are averaged over about 0.1 eV, so beside a steep edge they take in its tail.", "The rest of the states lies in shells that aren't named, such as most elements' outer s, or in no orbital, as between the atoms. Most metals' empty p shells aren't projected on, so their neighbours' counts and shares take in part of that weight.", "The d shell of La is wide enough to take in part of the neighbours' states, so its weight in the filled states and at the Fermi level can be too high.", "The f shell of La is empty in the free atom, so its count is mixed in from other states, and its weight in the filled states and at the Fermi level depends much on the projection.", "These states are calculated without spin–orbit coupling, which would split Ir 5d."], "caution": "The crystal's structure or ground state is in some doubt; see the notes after the results.", "structure": {"cell": {"a": 4.339, "b": 9.845, "c": 12.707}, "sites": [["La", "2a", 0, 0, 0], ["La", "4i", 0, 0, 0.3135], ["Ir", "4h", 0, 0.2118, 0.5], ["Ga", "2d", 0.5, 0, 0.5], ["Ga", "8l", 0, 0.28, 0.1268], ["Ga", "8l", 0, 0.3644, 0.3369]], "relaxed_in": "r²SCAN", "starting_structure": "a guess, made by putting other elements into a known structure and scaling its cell"}, "values": {"filled_shells": {"La 5d": {"electrons_per_atom": 2.2, "centre_eV": -2.76, "lower_mark_eV": -7.5, "upper_mark_eV": -0.4}, "La 4f": {"electrons_per_atom": 0.2, "centre_eV": -1.78, "lower_mark_eV": -4.9, "upper_mark_eV": -0.3}, "Ir 5d": {"electrons_per_atom": 8.0, "centre_eV": -2.67, "lower_mark_eV": -4.8, "upper_mark_eV": -1.0}, "Ga 4s": {"electrons_per_atom": 1.0, "centre_eV": -6.82, "lower_mark_eV": -9.4, "upper_mark_eV": -2.7}, "Ga 4p": {"electrons_per_atom": 2.0, "centre_eV": -3.33, "lower_mark_eV": -7.9, "upper_mark_eV": -0.8}}, "states_at_the_fermi_level_per_eV_per_atom": 0.42, "mean_states_per_eV_per_atom_in_ranges_from_the_fermi_level": {"−1.5 to 0 eV": 0.52, "−0.3 to 0 eV": 0.39, "0 to 0.3 eV": 0.43, "0 to 1.5 eV": 0.4}, "shares_at_the_fermi_level_percent": {"La 5d": 34, "Ga 4p": 33, "Ir 5d": 20, "Ga 4s": 4, "La 4f": 4, "the rest": 5}, "states_at_the_fermi_level_per_eV_per_atom_of_its_element": {"La 5d": 0.67, "La 4f": 0.07, "Ir 5d": 0.59, "Ga 4s": 0.029, "Ga 4p": 0.22}}, "ground_state": {"method": "r²SCAN", "program": "our DFT code", "energy_above_hull_meV_per_atom": 100, "magnetic_order": "none"}, "notes_on_the_results": {"notes": ["Within 1.5 eV of the Fermi level the density of states, per eV and atom and averaged over about 0.1 eV, is highest (0.72) at −1.10 eV. Within 1.5 eV of the Fermi level it is lowest (0.28) at +0.70 eV.", "The remaining notes are on the crystal's structure and ground state.", "Started from a learned potential's guess instead, DFT relaxes the crystal into another form, with space group Immm and 19.73 Å³ per atom, which is 6 meV per atom lower, and which the energy above the hull doesn't count."]}, "run_times": {"this_property": ["Our DFT code, r²SCAN single point with density of states (14 atoms, 9×9×9 k-mesh, 17×17×17 k-mesh for the density of states): 1.8 min on 16 vCPUs (AMD EPYC)."]}}